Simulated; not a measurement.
{"formula": "PaO2Cl", "space_group": "Cmcm", "property": "Bader charges", "method": {"name": "r²SCAN+rVV10, with Bader's analysis of the density", "program": "our DFT code", "known_error": "In our tests on over 100 crystals, our DFT code's and VASP's mean charges of an element differed by 0.01 e in the median, and by about 0.3 e at most, in perchlorates, where our DFT code's match a calculation with all the electrons."}, "notes": ["Sites are numbered by element in the order of the structure's list, and are given only where an element's atoms differ by 0.05 e or more.", "A Bader charge is not an oxidation state: in a salt it's usually smaller, and in an alloy it also counts how the atoms share the space.", "Our own script averages the atoms' charges, and gives any maximum of the density on a bond between two like atoms of a non-metal or metalloid to those atoms.", "The values leave out spin–orbit coupling.", "The remaining notes are on the crystal's structure and ground state.", "Few compounds of Pa have been made, so a missing competing phase is likelier than usual.", "Where empty 5f levels set the gap, that in r²SCAN+rVV10 can be far narrower than a hybrid functional's, and we haven't tested it against measurement.", "With spin–orbit coupling a gap in r²SCAN+rVV10 is usually too narrow, so it needn't be nearer the real one than the gap without."], "structure": {"cell": {"a": 4.166, "b": 18.718, "c": 4.006}, "sites": [["Pa", "4c", 0, 0.0855, 0.25], ["O", "4c", 0, 0.5863, 0.25], ["O", "4c", 0, 0.962, 0.25], ["Cl", "4c", 0, 0.8076, 0.25]], "relaxed_in": "r²SCAN+rVV10", "starting_structure": "a guess, made by putting other elements into another crystal's structure, and relaxing or resizing it with learned potentials"}, "values": {"mean_charges_e": {"Pa": 2.99, "O": -1.17, "Cl": -0.65}, "charges_of_unlike_sites_e": {"O1": -1.14, "O2": -1.2}, "mean_basin_volumes_Å3": {"Pa": 16.2, "O": 15.1, "Cl": 31.7}}, "ground_state": {"method": "r²SCAN+rVV10", "program": "our DFT code", "energy_above_hull_meV_per_atom": 0, "magnetic_order": "none"}, "run_times": {"this_property": ["Our DFT code, r²SCAN+rVV10 single point with Bader charges (8 atoms, 270 k-points): 43 s on 4 vCPUs (Intel Xeon)."]}}